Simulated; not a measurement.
{"series": "Adsorption of the hydrides of Ge, As, Se and Br on GaN(0001), with OH on three in four of the top Ga atoms and H₂O on the rest", "what_changes": "the element", "about": "These values are gathered from the members' own records, and the series may have further members that aren't given here. A pair of members is compared in the methods that have both. The methods disagree on it if two put it in opposite orders, each by more than any stated margin, and it's otherwise too close to tell if one is within that margin. Signs are counted likewise. A percentage is null where the mean size is within the margin. Agreement between methods doesn't show that they're right.", "quantities": [{"quantity": "adsorption energy, in eV", "methods_and_checks": ["Plane-wave PAW DFT, with one adsorbate in a periodic slab's cell. A learned potential proposed the poses, r²SCAN+rVV10 relaxed the best, and the other functionals took its lowest structure, which they relaxed again on metals and left as it was elsewhere, so another form may be lower in them. Each value is for the lowest structure found in which the adsorbate stays whole, counted from the clean slab and the free adsorbate, and is negative for binding. A member that reacted in every start, or in effect in its lowest structure, is missing. Reactions weren't searched for and no barrier was calculated, so a member with no remark on a lower product may be only metastable too. Members can also differ in their cell, as each one's coverage shows, and unlike surfaces in their slab's thickness and in how fully they're ended."], "members": [{"member": "GeH4", "note": "1.0 per nm²; no bond to the surface; counted from a metastable form of the clean slab; its class is unchecked against measurements", "r²SCAN+rVV10": -0.22, "rev-vdW-DF2": -0.18, "RPBE-D3": -0.2, "HSE06-D3": -0.25, "ωB97M-V": -0.23}, {"member": "AsH3", "note": "1.0 per nm²; no bond to the surface; counted from a metastable form of the clean slab; its class is unchecked against measurements", "r²SCAN+rVV10": -0.22, "rev-vdW-DF2": -0.18, "RPBE-D3": -0.2, "HSE06-D3": -0.27, "ωB97M-V": -0.23}, {"member": "HBr", "note": "1.0 per nm²; hydrogen-bonded; counted from a metastable form of the clean slab; the search also met a lower product of a reaction, at -1.08 eV in r²SCAN+rVV10; its class is unchecked against measurements", "r²SCAN+rVV10": -0.25, "rev-vdW-DF2": -0.21, "RPBE-D3": -0.2, "HSE06-D3": -0.25, "ωB97M-V": -0.19}], "agreement": {"margin": 0.05, "all methods": {"on_each_member's_sign": {"agree": 3, "disagree": 0}, "on_each_pair's_order": {"agree": 0, "disagree": 0, "too_close_to_tell": 3}}, "rev-vdW-DF2 against r²SCAN+rVV10": {"on_each_member's_sign": {"agree": 3, "disagree": 0}, "on_each_pair's_order": {"agree": 0, "disagree": 0, "too_close_to_tell": 3}, "mean_difference": 0.04, "mean_absolute_difference_as_percent_of_the_mean_size": 17.4, "mean_absolute_difference_in_changes_between_members_as_percent_of_their_mean_size": null}, "RPBE-D3 against r²SCAN+rVV10": {"on_each_member's_sign": {"agree": 3, "disagree": 0}, "on_each_pair's_order": {"agree": 0, "disagree": 0, "too_close_to_tell": 3}, "mean_difference": 0.03, "mean_absolute_difference_as_percent_of_the_mean_size": 13.0, "mean_absolute_difference_in_changes_between_members_as_percent_of_their_mean_size": null}, "HSE06-D3 against r²SCAN+rVV10": {"on_each_member's_sign": {"agree": 3, "disagree": 0}, "on_each_pair's_order": {"agree": 0, "disagree": 0, "too_close_to_tell": 3}, "mean_difference": -0.0267, "mean_absolute_difference_as_percent_of_the_mean_size": 11.6, "mean_absolute_difference_in_changes_between_members_as_percent_of_their_mean_size": null}, "ωB97M-V against r²SCAN+rVV10": {"on_each_member's_sign": {"agree": 3, "disagree": 0}, "on_each_pair's_order": {"agree": 0, "disagree": 0, "too_close_to_tell": 3}, "mean_difference": 0.0133, "mean_absolute_difference_as_percent_of_the_mean_size": 11.6, "mean_absolute_difference_in_changes_between_members_as_percent_of_their_mean_size": null}}}]}